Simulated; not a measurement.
{"series": "Reactions of RhH(CO)4 in the gas: insertion at Rh–H", "what_changes": "the other molecule", "about": "These values are gathered from the members' own records, and the series may have further members that aren't given here. A pair of members is compared in the methods that have both. The methods disagree on it if two put it in opposite orders, each by more than any stated margin, and it's otherwise too close to tell if one is within that margin. Signs are counted likewise. A percentage is null where the mean size is within the margin. Agreement between methods doesn't show that they're right.", "quantities": [{"quantity": "the reaction's enthalpy at 298 K, in kJ/mol", "methods_and_checks": ["Single points in def2-TZVPD in PySCF, on ωB97X-D3(BJ) structures (or in a few cases ωB97X-V's) that the learned potential OrbMol-v2 proposed, with harmonic thermal terms. Each is one reaction of free molecules in the gas, which was listed by rule, and the pair may react faster in another way. Against measurements on small molecules, ωB97M-V missed three of our five marks. Its reaction enthalpies are off by 7 kJ/mol on average (8%) in 27 cases with no transition metal, which passed, and by 20 (24%) in 14 with one, which missed. Its 16 rates of abstraction are off threefold on average, which passed. Its 12 other rates are off twentyfold, and their changes between like cases by 106%, which missed. The worst are its only two of transition metals: Ti(NMe2)4 with NH3 is ten million times too slow, for no known reason, and Fe(CO)4 with H2, which changes spin, 20,000 times too fast. Its 20 activation energies are off by 7 kJ/mol (42%), which missed. In that order CCSD(T), which lacks that Ti case, is off by 6%, 16%, elevenfold, eightfold and 21%. Four more cases have no calculated rate. Nearly all the rates are of silanes and germanes, and none is of Mo, W, Ru, Rh or Ir, nor of an exchange between centres, a silylation, an addition to an oxo or a transfer of O."], "members": [{"member": "RhH(CO)4 + GeH2 → Rh(GeH3)(CO)4", "note": "Its own record has doubts.", "ωB97M-V": -201.0, "PW6B95-D3(BJ)": -207.6, "PBE0-D3(BJ)": -222.5, "r²SCAN-D4": -227.8}, {"member": "RhH(CO)4 + SiCl2 → Rh(SiHCl2)(CO)4", "note": "Its own record has doubts.", "ωB97M-V": -185.7, "PW6B95-D3(BJ)": -189.7, "PBE0-D3(BJ)": -203.1, "r²SCAN-D4": -203.8}, {"member": "RhH(CO)4 + SiF2 → Rh(SiHF2)(CO)4", "note": "Its own record has doubts.", "ωB97M-V": -173.4, "PW6B95-D3(BJ)": -182.2, "PBE0-D3(BJ)": -194.6, "r²SCAN-D4": -202.2}, {"member": "RhH(CO)4 + SiH2 → Rh(SiH3)(CO)4", "note": "Its own record has doubts.", "ωB97M-V": -263.0, "PW6B95-D3(BJ)": -275.0, "PBE0-D3(BJ)": -286.0, "r²SCAN-D4": -292.3}, {"member": "RhH(CO)4 + SiHCl → Rh(SiH2Cl)(CO)4", "note": "Its own record has doubts.", "ωB97M-V": -229.3, "PW6B95-D3(BJ)": -236.7, "PBE0-D3(BJ)": -249.1, "r²SCAN-D4": -253.1}], "agreement": {"margin": 4.0, "all methods": {"on_each_member's_sign": {"agree": 5, "disagree": 0}, "on_each_pair's_order": {"agree": 9, "disagree": 0, "too_close_to_tell": 1}}, "PW6B95-D3(BJ) against ωB97M-V": {"on_each_member's_sign": {"agree": 5, "disagree": 0}, "on_each_pair's_order": {"agree": 10, "disagree": 0}, "mean_difference": -7.76, "mean_absolute_difference_as_percent_of_the_mean_size": 3.7, "mean_absolute_difference_in_changes_between_members_as_percent_of_their_mean_size": 8.2}, "PBE0-D3(BJ) against ωB97M-V": {"on_each_member's_sign": {"agree": 5, "disagree": 0}, "on_each_pair's_order": {"agree": 10, "disagree": 0}, "mean_difference": -20.6, "mean_absolute_difference_as_percent_of_the_mean_size": 9.8, "mean_absolute_difference_in_changes_between_members_as_percent_of_their_mean_size": 5.8}, "r²SCAN-D4 against ωB97M-V": {"on_each_member's_sign": {"agree": 5, "disagree": 0}, "on_each_pair's_order": {"agree": 9, "disagree": 0, "too_close_to_tell": 1}, "mean_difference": -25.4, "mean_absolute_difference_as_percent_of_the_mean_size": 12.0, "mean_absolute_difference_in_changes_between_members_as_percent_of_their_mean_size": 12.3}}}, {"quantity": "the enthalpy of the fastest path's highest saddle over the free reactants at 298 K, in kJ/mol", "methods_and_checks": ["Single points in def2-TZVPD in PySCF, on ωB97X-D3(BJ) structures (or in a few cases ωB97X-V's) that the learned potential OrbMol-v2 proposed, with harmonic thermal terms. Each is one reaction of free molecules in the gas, which was listed by rule, and the pair may react faster in another way. Against measurements on small molecules, ωB97M-V missed three of our five marks. Its reaction enthalpies are off by 7 kJ/mol on average (8%) in 27 cases with no transition metal, which passed, and by 20 (24%) in 14 with one, which missed. Its 16 rates of abstraction are off threefold on average, which passed. Its 12 other rates are off twentyfold, and their changes between like cases by 106%, which missed. The worst are its only two of transition metals: Ti(NMe2)4 with NH3 is ten million times too slow, for no known reason, and Fe(CO)4 with H2, which changes spin, 20,000 times too fast. Its 20 activation energies are off by 7 kJ/mol (42%), which missed. In that order CCSD(T), which lacks that Ti case, is off by 6%, 16%, elevenfold, eightfold and 21%. Four more cases have no calculated rate. Nearly all the rates are of silanes and germanes, and none is of Mo, W, Ru, Rh or Ir, nor of an exchange between centres, a silylation, an addition to an oxo or a transfer of O."], "members": [{"member": "RhH(CO)4 + GeH2 → Rh(GeH3)(CO)4", "note": "Its own record has doubts.", "ωB97M-V": -18.2, "PW6B95-D3(BJ)": -48.6, "PBE0-D3(BJ)": -62.2, "r²SCAN-D4": -79.4}, {"member": "RhH(CO)4 + SiCl2 → Rh(SiHCl2)(CO)4", "note": "Its own record has doubts.", "ωB97M-V": 68.4, "PW6B95-D3(BJ)": 47.9, "PBE0-D3(BJ)": 36.2, "r²SCAN-D4": 36.7}, {"member": "RhH(CO)4 + SiF2 → Rh(SiHF2)(CO)4", "note": "Its own record has doubts.", "ωB97M-V": 101.8, "PW6B95-D3(BJ)": 75.8, "PBE0-D3(BJ)": 62.4, "r²SCAN-D4": 51.7}, {"member": "RhH(CO)4 + SiH2 → Rh(SiH3)(CO)4", "note": "Its own record has doubts.", "ωB97M-V": -36.8, "PW6B95-D3(BJ)": -49.7, "PBE0-D3(BJ)": -55.5, "r²SCAN-D4": -56.4}, {"member": "RhH(CO)4 + SiHCl → Rh(SiH2Cl)(CO)4", "note": "Its own record has doubts.", "ωB97M-V": 1.8, "PW6B95-D3(BJ)": -31.0, "PBE0-D3(BJ)": -41.2, "r²SCAN-D4": -53.5}], "agreement": {"margin": 4.0, "all methods": {"on_each_member's_sign": {"agree": 4, "disagree": 0, "too_close_to_tell": 1}, "on_each_pair's_order": {"agree": 8, "disagree": 1, "too_close_to_tell": 1}}, "PW6B95-D3(BJ) against ωB97M-V": {"on_each_member's_sign": {"agree": 4, "disagree": 0, "too_close_to_tell": 1}, "on_each_pair's_order": {"agree": 9, "disagree": 0, "too_close_to_tell": 1}, "mean_difference": -24.5, "mean_absolute_difference_as_percent_of_the_mean_size": 54.0, "mean_absolute_difference_in_changes_between_members_as_percent_of_their_mean_size": 13.7}, "PBE0-D3(BJ) against ωB97M-V": {"on_each_member's_sign": {"agree": 4, "disagree": 0, "too_close_to_tell": 1}, "on_each_pair's_order": {"agree": 9, "disagree": 1}, "mean_difference": -35.5, "mean_absolute_difference_as_percent_of_the_mean_size": 78.1, "mean_absolute_difference_in_changes_between_members_as_percent_of_their_mean_size": 16.9}, "r²SCAN-D4 against ωB97M-V": {"on_each_member's_sign": {"agree": 4, "disagree": 0, "too_close_to_tell": 1}, "on_each_pair's_order": {"agree": 8, "disagree": 1, "too_close_to_tell": 1}, "mean_difference": -43.6, "mean_absolute_difference_as_percent_of_the_mean_size": 96.0, "mean_absolute_difference_in_changes_between_members_as_percent_of_their_mean_size": 29.4}}}]}